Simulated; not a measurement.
{"formula": "Mg2MoO4(SeO3)", "space_group": "P2_1", "property": "band gap", "method": {"name": "HSE06, without phonons or spin–orbit coupling, but for the values that name the coupling", "program": "dft"}, "notes": ["Coordinates of k are in the reciprocal axes of the conventional cell."], "structure": {"cell": {"a": 5.259, "b": 8.415, "c": 6.943, "beta": 97.98}, "sites": [["Mg", "2a", 0.0386, 0, 0.2677], ["Mg", "2a", 0.4356, 0.8242, 0.0109], ["Mo", "2a", 0.4168, 0.3283, 0.4861], ["Se", "2a", 0.0391, 0.1293, 0.8781], ["O", "2a", 0.1604, 0.6592, 0.949], ["O", "2a", 0.1888, 0.3107, 0.8736], ["O", "2a", 0.1999, 0.4781, 0.5301], ["O", "2a", 0.254, 0.1461, 0.4573], ["O", "2a", 0.2651, 0.0346, 0.0375], ["O", "2a", 0.3276, 0.8202, 0.3106], ["O", "2a", 0.4693, 0.8696, 0.7339]], "relaxed_in": "r²SCAN", "starting_structure": "a guess, made by putting other elements into another crystal's structure, and relaxing or resizing it with learned potentials"}, "values": {"band_gap_eV": 5.33, "gap_type": "indirect", "valence_top_at": "zone-boundary point k = (0.5, 0, −0.5)", "conduction_bottom_at": "zone-boundary point k = (0, 0.5, 0.5)", "least_direct_gap_eV": 5.36, "least_direct_gap_at": "zone-boundary point k = (0.5, 0, −0.5)", "band_gap_with_spin_orbit_eV": 5.33}, "ground_state": {"method": "r²SCAN", "program": "dft", "energy_above_hull_meV_per_atom": 5, "band_gap_eV": 4.32, "magnetic_order": "none"}, "notes_on_the_results": {"notes": ["Spin–orbit coupling doesn't change the gap in r²SCAN on this structure, and so is taken not to change HSE06's."], "on_the_method": {"known_error": "In our tests on 35 oxides of early transition metals to which it gave over 4 eV, HSE06's gap was always wider than the measured one, mostly an edge of absorption, by 1.0 eV on average."}}, "run_times": {"this_property": ["HSE06 single point with band energies (22 atoms, 20 k-points, bands at 6 k-points): 43 s on 16 vCPUs (AMD EPYC).", "r²SCAN+SOC single point with band energies (22 atoms, 36 k-points, with a search for the band edges over many further k-points): 98 s on 16 vCPUs (AMD EPYC).", "Together these used 38 vCPU-minutes.", "Of these, the runs added for a study of the band edges with spin–orbit coupling (methods run: r²SCAN+SOC) used 26 vCPU-minutes.", "A calculation may also rest on runs that weren't added for it."]}}